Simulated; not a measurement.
{"reaction": "IrF6 + H → IrF5 + HF", "what": "Abstraction in the gas: H takes F from Ir.", "about": "One reaction of two uncharged molecules in the gas. The first is a precursor for atomic layer or chemical vapour deposition, a fragment of one or the product of its earlier exchanges, and the other a co-reactant, etchant, by-product or radical that it may meet. Such reactions run where doses overlap, and are only analogues of those on a surface. The reaction was listed by rule, so the same pair may react faster in another way, and its molecules may never have been made. Each is taken as a monomer, though some, such as BH3 and many of Al's, dimerise. Formulas show which atoms are joined, and no multiple bonds.", "method": {"program": "PySCF 2.15.1, in Gaussian basis sets with density fitting. Elements beyond Kr have scalar-relativistic core potentials, and lighter ones no relativity.", "search": "The learned potential OrbMol-v2 searched each molecule's shapes, conformers and spins. It sought the path from random guesses with the bonds half made, and by drawing the free molecules together, and followed each saddle down on both sides. Isomers of one complex are taken to interconvert freely.", "structures": "The lowest few forms of each molecule and the lowest path's saddles were relaxed in ωB97X-D3(BJ), in def2-TZVP with def2-SVP on C and H. So were that path's intermediates, and the reactants' complex and the deepest one where the potential binds them by over 34 kJ/mol, in one whole spin. That functional also gave the harmonic vibrations (by finite differences), the dipoles, the Mayer bond orders and the Hirshfeld charges, whose free atoms are spherical, spin-restricted Hartree–Fock ones.", "energies": "Single points on those structures in def2-TZVPD, with no counterpoise correction. ωB97M-V is the main method, and each molecule has the spin that is lowest in it. Open shells are unrestricted, and so is a singlet saddle, pair's complex or molecule with a partly filled d shell, where ωB97X-D3(BJ) finds that lower. Those states were tested for stability only in that functional, from which the others start. The d⁰ molecules of Cr, Ru and Os were tested too, unless a doubt says otherwise, but are taken as open shells only where all four functionals prefer that by 8 kJ/mol or more, since exact exchange favours it. Other singlet molecules are restricted and untested. r²SCAN has no exact exchange, and usually puts barriers too low. Spin–orbit coupling is left out, but for the levels of free O, OH and halogen atoms, which are from separate first-order PBE0 runs in our DFT code.", "CCSD(T)": "On restricted Hartree–Fock orbitals with a frozen core, in def2-TZVPP, plus MP2's change on going to def2-QZVPP. It isn't extrapolated to a complete basis. Transition metals' outer s and p shells, and the d shells of Ga to Br and In to I, are correlated in these valence bases with no counterpoise correction, which overbinds their saddles and complexes (by up to 26 kJ/mol, or 39%, in a few tests in MP2).", "thermal_terms": "Ideal gases at 1 bar, of rigid rotors with unscaled harmonic vibrations, each in one conformer. The entropy of modes under about 100 cm⁻¹ is damped by Grimme's formula. All the methods share these terms.", "rates": "Transition-state theory from the free reactants over each saddle, with Eckart's tunnelling. That is in series with their meeting, as hard spheres 5 Å across, and with the products' parting, by detailed balance with such a meeting (or for a single product, with its falling apart at kT/h). They're forward rates, in the limit of high pressure, with any complex in a steady state. An error of 10 kJ/mol changes one eightfold at 300 °C. The shared entropies' error can be tenfold too, and isn't in the spread."}, "known_errors": ["Against measurements on small molecules, ωB97M-V missed three of our five marks. Its reaction enthalpies are off by 7 kJ/mol on average (8%) in 27 cases with no transition metal, which passed, and by 20 (24%) in 14 with one, which missed. Its 16 rates of abstraction are off threefold on average, which passed. Its 12 other rates are off twentyfold, and their changes between like cases by 106%, which missed. The worst are its only two of transition metals: Ti(NMe2)4 with NH3 is ten million times too slow, for no known reason, and Fe(CO)4 with H2, which changes spin, 20,000 times too fast. Its 20 activation energies are off by 7 kJ/mol (42%), which missed. In that order CCSD(T), which lacks that Ti case, is off by 6%, 16%, elevenfold, eightfold and 21%. Four more cases have no calculated rate. Nearly all the rates are of silanes and germanes, and none is of Mo, W, Ru, Rh or Ir, nor of an exchange between centres, a silylation, an addition to an oxo or a transfer of O.", "In 47 random cases with a rate, most of them small, a separate search from other random starts gave one over ten times higher in 1 (2%), by 300,000 times, and over ten times lower in 2.", "DFT refines only the potential's lowest saddle for a stage, unless that fails. "], "molecules": {"IrF6": {"spin": "quartet", "reacting_bonds": ["Ir–F 1.83 Å, order 0.96"], "charges_e": ["Ir +0.87"], "dipole_D": 0.0, "symmetry_number": 24}, "H": {"spin": "doublet", "dipole_D": 0.0, "symmetry_number": 1}, "IrF5": {"spin": "triplet", "other_spins_over_it_kJ_mol": {"singlet, as one determinant that mixes spins (⟨S²⟩ is 1.00 in ωB97M-V), so the pure spin's gap can be twice this": {"ωB97M-V": 28.3, "PW6B95-D3(BJ)": 25.5, "PBE0-D3(BJ)": 26.7, "r²SCAN-D4": 27.1}, "quintet": {"ωB97M-V": 29.1, "PW6B95-D3(BJ)": 26.9, "PBE0-D3(BJ)": 15.9, "r²SCAN-D4": -8.6}}, "charges_e": ["Ir +0.84"], "dipole_D": 1.39, "symmetry_number": 2}, "HF": {"spin": "singlet", "reacting_bonds": ["H–F 0.93 Å, order 0.97"], "dipole_D": 1.9, "symmetry_number": 1}}, "reaction_enthalpy_at_298_K_kJ_mol": {"ωB97M-V": -258.7, "PW6B95-D3(BJ)": -240.7, "PBE0-D3(BJ)": -221.4, "r²SCAN-D4": -166.2, "CCSD(T)": -252.3, "range": "92.5 kJ/mol, 41% of their mean size", "signs": "agree"}, "of_which_zero_point_kJ_mol": 14.4, "reaction_entropy_at_298_K_J_mol_K": 73.4, "ωB97M-V_reaction_free_energy_at_1_bar_kJ_mol": {"100 °C": -285.8, "200 °C": -292.5, "300 °C": -298.9, "400 °C": -305.0}, "paths": [{"whole_spin": "triplet", "tries": 240, "path": "The lowest found. A lower one may exist.", "stages": [{"saddle_between": "the reactants' complex and the products' complex, by descents in DFT", "imaginary_mode_cm-1": "460i", "enthalpy_over_the_free_reactants_at_298_K_kJ_mol": {"ωB97M-V": 1.3, "PW6B95-D3(BJ)": -11.5, "PBE0-D3(BJ)": -10.2, "r²SCAN-D4": -18.8, "range": "20.1 kJ/mol, 192% of their mean size", "signs": "too near zero to tell"}, "of_which_zero_point_kJ_mol": 2.5, "entropy_at_298_K_J_mol_K": -78.8, "parting": ["Ir–F 1.84 Å, order 0.93"], "forming": ["H–F 2.24 Å, order 0.03"], "charge_on_the_first_reactants_atoms_e": -0.06, "spin_on_them": 2.84, "structure_Å": "Ir 0.00 0.00 0.00; F 1.48 -0.23 1.06; F 1.06 0.06 -1.49; F -0.12 -1.83 -0.15; F 0.13 1.83 0.15; F -1.08 -0.04 1.48; F -1.48 0.23 -1.06; H -1.62 2.48 -1.10"}], "lowest_complexes_found": [{"what": "the products' complex", "enthalpy_over_the_free_reactants_at_298_K_kJ_mol": {"ωB97M-V": -353.7, "PW6B95-D3(BJ)": -330.4, "PBE0-D3(BJ)": -310.8, "r²SCAN-D4": -267.0, "range": "86.7 kJ/mol, 27% of their mean size", "signs": "agree"}, "entropy_at_298_K_J_mol_K": -68.1, "parting": ["Ir–F 2.14 Å, order 0.32"], "forming": ["H–F 0.96 Å, order 0.87"], "charge_on_the_first_reactants_atoms_e": -0.25, "spin_on_them": 2.0}]}], "rates": {"°C": [100, 200, 300, 400], "log10_rate_constant_cm3_per_molecule_and_s": {"ωB97M-V": [-10.7, -10.5, -10.3, -10.2], "PW6B95-D3(BJ)": [-9.1, -9.2, -9.3, -9.3], "PBE0-D3(BJ)": [-9.2, -9.3, -9.4, -9.4], "r²SCAN-D4": [-8.7, -8.8, -8.8, -8.9], "range": [2.0, 1.7, 1.5, 1.3]}, "ωB97M-V_log10_chance_per_collision": [-2.0, -1.9, -1.8, -1.7], "ωB97M-V_limited_at_300_°C_by": "a saddle", "ωB97M-V_tunnelling_factor_at_the_highest_saddle": [1.1, 1.1, 1.0, 1.0]}, "doubts": ["An open 5d shell has strong spin–orbit coupling, which is left out, and can move these energies by tens of kJ/mol.", "Some of these results are doubtful; see the notes after them."], "notes_on_the_results": {"doubts": ["IrF5 is lower as a quintet in r²SCAN-D4 (9 kJ/mol), but every method's values are for the triplet.", "The triplet saddle mixes spins (⟨S²⟩ is 2.83 in ωB97M-V, for 2), so one determinant describes it poorly, and nothing was projected out.", "On the potential the triplet saddle's descent towards the reactants stops in a strained form, about 57 kJ/mol over them. The way between the two wasn't sought, so the barrier may be higher."]}, "run_times": ["search over shapes, conformers and spins, with the learned potential OrbMol-v2, 3 runs (2 to 7 atoms): 12 to 40 s each on 4 vCPUs (AMD EPYC, Intel Xeon).", "ωB97X-D3(BJ) relaxations and vibrations, and single points in four functionals, in PySCF, 2 runs (6 to 7 atoms): 3,245 to 4,866 s each on 16 vCPUs (AMD EPYC).", "ωB97X-D3(BJ) relaxations and vibrations, and single points in four functionals, in PySCF, 2 runs (1 to 2 atoms): 3 to 10 s each on 4 vCPUs (AMD EPYC).", "search for a reaction's path, with the learned potential OrbMol-v2, 2 runs (8 atoms): 111 to 338 s each on 16 vCPUs (AMD EPYC, Intel Xeon).", "ωB97X-D3(BJ) saddle search and vibrations, and single points in four functionals, in PySCF (8 atoms): 2,301 s on 8 vCPUs (AMD EPYC).", "ωB97X-D3(BJ) relaxation of a complex, its vibrations, and single points in four functionals, in PySCF (8 atoms): 717 s on 8 vCPUs (AMD EPYC).", "CCSD(T) in a triple-zeta basis, and MP2 in that and a quadruple-zeta one, in PySCF, 2 runs (6 to 7 atoms): 2,091 to 3,029 s each on 16 vCPUs (AMD EPYC).", "CCSD(T) in a triple-zeta basis, and MP2 in that and a quadruple-zeta one, in PySCF, 2 runs (1 to 2 atoms): 2 to 4 s each on 4 vCPUs (AMD EPYC)."]}